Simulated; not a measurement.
{"series": "On HfF₄(100), one Hf atom takes one THF after another", "what_changes": "their number", "about": "These values are gathered from the members' own records, and the series may have further members that aren't given here. A pair of members is compared in the methods that have both. The methods disagree on it if two put it in opposite orders, each by more than any stated margin, and it's otherwise too close to tell if one is within that margin. Signs are counted likewise. A percentage is null where the mean size is within the margin. Agreement between methods doesn't show that they're right.", "quantities": [{"quantity": "the energy to take up the last ligand, in eV", "methods_and_checks": ["A model of a step in thermal atomic layer etching. Materials and reagents are varied systematically, so this pair needn't be a known or workable etch. Each value is the energy of its equation's right side less the left, so a large positive one is a very unfavourable step. What isn't in square brackets is a gas. Each gas is the one written molecule, though some would condense or form dimers, as those of Al and Ga do strongly. Plane-wave PAW DFT, with no zero-point terms. Learned potentials proposed the structures, r²SCAN+rVV10 converged them, and any other method is a single point on those. RPBE has no dispersion term, so can put a state that dispersion binds, as it does a large adsorbed molecule, far too high. This sort of step hasn't been checked against measurements on surfaces. With two or more ligands on the atom, one search alone can miss a far lower form. "], "members": [{"member": "1", "note": "[surface] + THF → [Hf with 1 THF]. THF is tetrahydrofuran.", "r²SCAN+rVV10": -1.79, "HSE06-D3(BJ)": -1.6, "rev-vdW-DF2": -1.48, "RPBE": -0.34, "ωB97M-V": -1.8}, {"member": "2", "note": "[Hf with 1 THF] + THF → [Hf with 2 THF]. THF is tetrahydrofuran.", "r²SCAN+rVV10": -1.07, "HSE06-D3(BJ)": -0.84, "rev-vdW-DF2": -0.81, "RPBE": 0.39, "ωB97M-V": -1.12}], "agreement": {"margin": 0.03, "all methods but RPBE": {"on_each_member's_sign": {"agree": 2, "disagree": 0}, "on_each_pair's_order": {"agree": 1, "disagree": 0}}, "all methods": {"on_each_member's_sign": {"agree": 1, "disagree": 1}, "on_each_pair's_order": {"agree": 1, "disagree": 0}}, "HSE06-D3(BJ) against r²SCAN+rVV10": {"on_each_member's_sign": {"agree": 2, "disagree": 0}, "on_each_pair's_order": {"agree": 1, "disagree": 0}, "mean_difference": 0.21, "mean_absolute_difference_as_percent_of_the_mean_size": 14.7, "mean_absolute_difference_in_changes_between_members_as_percent_of_their_mean_size": 5.6}, "rev-vdW-DF2 against r²SCAN+rVV10": {"on_each_member's_sign": {"agree": 2, "disagree": 0}, "on_each_pair's_order": {"agree": 1, "disagree": 0}, "mean_difference": 0.285, "mean_absolute_difference_as_percent_of_the_mean_size": 19.9, "mean_absolute_difference_in_changes_between_members_as_percent_of_their_mean_size": 6.9}, "ωB97M-V against r²SCAN+rVV10": {"on_each_member's_sign": {"agree": 2, "disagree": 0}, "on_each_pair's_order": {"agree": 1, "disagree": 0}, "mean_difference": -0.03, "mean_absolute_difference_as_percent_of_the_mean_size": 2.1, "mean_absolute_difference_in_changes_between_members_as_percent_of_their_mean_size": 5.6}, "RPBE against r²SCAN+rVV10": {"on_each_member's_sign": {"agree": 1, "disagree": 1}, "on_each_pair's_order": {"agree": 1, "disagree": 0}, "mean_difference": 1.46, "mean_absolute_difference_as_percent_of_the_mean_size": 101.7, "mean_absolute_difference_in_changes_between_members_as_percent_of_their_mean_size": 1.4}}}, {"quantity": "the energy for the atom to leave with its ligands, in eV", "methods_and_checks": ["A model of a step in thermal atomic layer etching. Materials and reagents are varied systematically, so this pair needn't be a known or workable etch. Each value is the energy of its equation's right side less the left, so a large positive one is a very unfavourable step. What isn't in square brackets is a gas. Each gas is the one written molecule, though some would condense or form dimers, as those of Al and Ga do strongly. Plane-wave PAW DFT, with no zero-point terms. Learned potentials proposed the structures, r²SCAN+rVV10 converged them, and any other method is a single point on those. RPBE has no dispersion term, so can put a state that dispersion binds, as it does a large adsorbed molecule, far too high. This sort of step hasn't been checked against measurements on surfaces. With two or more ligands on the atom, one search alone can miss a far lower form. "], "members": [{"member": "1", "note": "[Hf with 1 THF] → [vacancy] + HfF₄(THF).", "r²SCAN+rVV10": 4.33, "HSE06-D3(BJ)": 3.85, "rev-vdW-DF2": 3.24, "RPBE": 0.63, "ωB97M-V": 4.4}, {"member": "2", "note": "[Hf with 2 THF] → [vacancy] + HfF₄(THF)₂.", "r²SCAN+rVV10": 4.42, "HSE06-D3(BJ)": 3.87, "rev-vdW-DF2": 3.25, "RPBE": -0.07, "ωB97M-V": 4.53}], "agreement": {"margin": 0.03, "all methods but RPBE": {"on_each_member's_sign": {"agree": 2, "disagree": 0}, "on_each_pair's_order": {"agree": 0, "disagree": 0, "too_close_to_tell": 1}}, "all methods": {"on_each_member's_sign": {"agree": 1, "disagree": 1}, "on_each_pair's_order": {"agree": 0, "disagree": 1}}, "HSE06-D3(BJ) against r²SCAN+rVV10": {"on_each_member's_sign": {"agree": 2, "disagree": 0}, "on_each_pair's_order": {"agree": 0, "disagree": 0, "too_close_to_tell": 1}, "mean_difference": -0.515, "mean_absolute_difference_as_percent_of_the_mean_size": 11.8, "mean_absolute_difference_in_changes_between_members_as_percent_of_their_mean_size": 77.8}, "rev-vdW-DF2 against r²SCAN+rVV10": {"on_each_member's_sign": {"agree": 2, "disagree": 0}, "on_each_pair's_order": {"agree": 0, "disagree": 0, "too_close_to_tell": 1}, "mean_difference": -1.13, "mean_absolute_difference_as_percent_of_the_mean_size": 25.8, "mean_absolute_difference_in_changes_between_members_as_percent_of_their_mean_size": 88.9}, "ωB97M-V against r²SCAN+rVV10": {"on_each_member's_sign": {"agree": 2, "disagree": 0}, "on_each_pair's_order": {"agree": 1, "disagree": 0}, "mean_difference": 0.09, "mean_absolute_difference_as_percent_of_the_mean_size": 2.1, "mean_absolute_difference_in_changes_between_members_as_percent_of_their_mean_size": 44.4}, "RPBE against r²SCAN+rVV10": {"on_each_member's_sign": {"agree": 1, "disagree": 1}, "on_each_pair's_order": {"agree": 0, "disagree": 1}, "mean_difference": -4.1, "mean_absolute_difference_as_percent_of_the_mean_size": 93.6, "mean_absolute_difference_in_changes_between_members_as_percent_of_their_mean_size": 877.8}}}, {"quantity": "the energy of the whole removal from this site, in eV", "methods_and_checks": ["A model of a step in thermal atomic layer etching. Materials and reagents are varied systematically, so this pair needn't be a known or workable etch. Each value is the energy of its equation's right side less the left, so a large positive one is a very unfavourable step. What isn't in square brackets is a gas. Each gas is the one written molecule, though some would condense or form dimers, as those of Al and Ga do strongly. Plane-wave PAW DFT, with no zero-point terms. Learned potentials proposed the structures, r²SCAN+rVV10 converged them, and any other method is a single point on those. RPBE has no dispersion term, so can put a state that dispersion binds, as it does a large adsorbed molecule, far too high. This sort of step hasn't been checked against measurements on surfaces. With two or more ligands on the atom, one search alone can miss a far lower form. "], "members": [{"member": "1", "note": "[surface] + THF → [vacancy] + HfF₄(THF).", "r²SCAN+rVV10": 2.54, "HSE06-D3(BJ)": 2.26, "rev-vdW-DF2": 1.76, "RPBE": 0.29, "ωB97M-V": 2.59}, {"member": "2", "note": "[surface] + 2 THF → [vacancy] + HfF₄(THF)₂.", "r²SCAN+rVV10": 1.57, "HSE06-D3(BJ)": 1.43, "rev-vdW-DF2": 0.96, "RPBE": -0.02, "ωB97M-V": 1.61}], "agreement": {"margin": 0.03, "all methods but RPBE": {"on_each_member's_sign": {"agree": 2, "disagree": 0}, "on_each_pair's_order": {"agree": 1, "disagree": 0}}, "all methods": {"on_each_member's_sign": {"agree": 1, "disagree": 0, "too_close_to_tell": 1}, "on_each_pair's_order": {"agree": 1, "disagree": 0}}, "HSE06-D3(BJ) against r²SCAN+rVV10": {"on_each_member's_sign": {"agree": 2, "disagree": 0}, "on_each_pair's_order": {"agree": 1, "disagree": 0}, "mean_difference": -0.21, "mean_absolute_difference_as_percent_of_the_mean_size": 10.2, "mean_absolute_difference_in_changes_between_members_as_percent_of_their_mean_size": 14.4}, "rev-vdW-DF2 against r²SCAN+rVV10": {"on_each_member's_sign": {"agree": 2, "disagree": 0}, "on_each_pair's_order": {"agree": 1, "disagree": 0}, "mean_difference": -0.695, "mean_absolute_difference_as_percent_of_the_mean_size": 33.8, "mean_absolute_difference_in_changes_between_members_as_percent_of_their_mean_size": 17.5}, "ωB97M-V against r²SCAN+rVV10": {"on_each_member's_sign": {"agree": 2, "disagree": 0}, "on_each_pair's_order": {"agree": 1, "disagree": 0}, "mean_difference": 0.045, "mean_absolute_difference_as_percent_of_the_mean_size": 2.2, "mean_absolute_difference_in_changes_between_members_as_percent_of_their_mean_size": 1.0}, "RPBE against r²SCAN+rVV10": {"on_each_member's_sign": {"agree": 1, "disagree": 0, "too_close_to_tell": 1}, "on_each_pair's_order": {"agree": 1, "disagree": 0}, "mean_difference": -1.92, "mean_absolute_difference_as_percent_of_the_mean_size": 93.4, "mean_absolute_difference_in_changes_between_members_as_percent_of_their_mean_size": 68.0}}}, {"quantity": "the energy of the whole removal from the bulk crystal, in eV", "methods_and_checks": ["A model of a step in thermal atomic layer etching. Materials and reagents are varied systematically, so this pair needn't be a known or workable etch. Each value is the energy of its equation's right side less the left, so a large positive one is a very unfavourable step. What isn't in square brackets is a gas. Each gas is the one written molecule, though some would condense or form dimers, as those of Al and Ga do strongly. Plane-wave PAW DFT, with no zero-point terms. Learned potentials proposed the structures, r²SCAN+rVV10 converged them, and any other method is a single point on those. RPBE has no dispersion term, so can put a state that dispersion binds, as it does a large adsorbed molecule, far too high. This sort of step hasn't been checked against measurements on surfaces. With two or more ligands on the atom, one search alone can miss a far lower form. "], "members": [{"member": "1", "note": "[Hf's share of the crystal] + THF → HfF₄(THF).", "r²SCAN+rVV10": 1.62, "HSE06-D3(BJ)": 1.41, "rev-vdW-DF2": 1.05, "RPBE": -0.03, "ωB97M-V": 1.68}, {"member": "2", "note": "[Hf's share of the crystal] + 2 THF → HfF₄(THF)₂.", "r²SCAN+rVV10": 0.65, "HSE06-D3(BJ)": 0.59, "rev-vdW-DF2": 0.25, "RPBE": -0.34, "ωB97M-V": 0.69}], "agreement": {"margin": 0.03, "all methods but RPBE": {"on_each_member's_sign": {"agree": 2, "disagree": 0}, "on_each_pair's_order": {"agree": 1, "disagree": 0}}, "all methods": {"on_each_member's_sign": {"agree": 0, "disagree": 1, "too_close_to_tell": 1}, "on_each_pair's_order": {"agree": 1, "disagree": 0}}, "HSE06-D3(BJ) against r²SCAN+rVV10": {"on_each_member's_sign": {"agree": 2, "disagree": 0}, "on_each_pair's_order": {"agree": 1, "disagree": 0}, "mean_difference": -0.135, "mean_absolute_difference_as_percent_of_the_mean_size": 11.9, "mean_absolute_difference_in_changes_between_members_as_percent_of_their_mean_size": 15.5}, "rev-vdW-DF2 against r²SCAN+rVV10": {"on_each_member's_sign": {"agree": 2, "disagree": 0}, "on_each_pair's_order": {"agree": 1, "disagree": 0}, "mean_difference": -0.485, "mean_absolute_difference_as_percent_of_the_mean_size": 42.7, "mean_absolute_difference_in_changes_between_members_as_percent_of_their_mean_size": 17.5}, "ωB97M-V against r²SCAN+rVV10": {"on_each_member's_sign": {"agree": 2, "disagree": 0}, "on_each_pair's_order": {"agree": 1, "disagree": 0}, "mean_difference": 0.05, "mean_absolute_difference_as_percent_of_the_mean_size": 4.4, "mean_absolute_difference_in_changes_between_members_as_percent_of_their_mean_size": 2.1}, "RPBE against r²SCAN+rVV10": {"on_each_member's_sign": {"agree": 0, "disagree": 1, "too_close_to_tell": 1}, "on_each_pair's_order": {"agree": 1, "disagree": 0}, "mean_difference": -1.32, "mean_absolute_difference_as_percent_of_the_mean_size": 116.3, "mean_absolute_difference_in_changes_between_members_as_percent_of_their_mean_size": 68.0}}}]}